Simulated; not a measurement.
{"formula": "Ba2PtSi", "space_group": "P2_1/m", "property": "plasma frequency and Fermi velocity", "method": {"name": "r²SCAN", "program": "The DFT code and BoltzTraP2 26.3.1", "known_error": "In our tests on 28 metals, its plasma frequencies missed the measured ones by 13% in the median and were mostly too high, most of all in the magnets Fe and FeSn, at 1.7 and 2.6 times the measured."}, "notes": ["BoltzTraP2 interpolated the bands from 4884 irreducible k-points. The sums over the Fermi surface are at 300 K, without spin–orbit coupling. The plasma frequency is Drude's, unscreened. All electrons are taken to have one mean free path λ, which isn't calculated. Correlations that make electrons heavier are left out."], "values": {"plasma_frequency_eV": 1.85, "rms_fermi_velocity_1e5_m_per_s": 3.0, "resistivity_times_mean_free_path_1e-16_ohm_m2": 46.6, "lowest_plasma_frequency_eV": 1.06, "highest_plasma_frequency_eV": 2.68, "resistivity_times_mean_free_path_along_best_axis_1e-16_ohm_m2": 23.9, "resistivity_times_mean_free_path_along_worst_axis_1e-16_ohm_m2": 124}, "structure": {"cell": {"a": 5.97, "b": 4.553, "c": 9.346, "beta": 99.68}, "sites": [["Ba", "2e", 0.2265, 0.25, 0.4348], ["Ba", "2e", 0.7261, 0.25, 0.9167], ["Pt", "2e", 0.1828, 0.25, 0.773], ["Si", "2e", 0.7044, 0.25, 0.264]], "relaxed_in": "r²SCAN", "starting_structure": "a guess, made by putting other elements into a known structure and scaling its cell"}, "ground_state": {"method": "r²SCAN", "program": "dft", "energy_above_hull_meV_per_atom": 71, "magnetic_order": "none"}, "notes_on_the_results": {"notes": ["The plasma frequency is 2.68 eV along b, 1.39 at 14° from the normal to the ab plane and 1.06 at 14° from a, with a root mean square of 1.85. On their own k-mesh, these sums have 0.45 states per eV and atom at the Fermi level.", "The resistivity times λ is 23.9 × 10⁻¹⁶ Ω m² along b, 69.5 at 12° from the normal to the ab plane and 124 at 12° from a, with a harmonic mean of 46.6."]}, "run_times": {"this_property": ["r²SCAN single point with band energies, 11 runs (8 atoms, 196 k-points): from 11 s (bands at 320 k-points) to 43 s (bands at 1,628 k-points) on 16 vCPUs (AMD EPYC), summing to 4.0 min.", "BoltzTraP2, band interpolation and Boltzmann transport, 4 runs (8 atoms): from 3 s (4 bands, 87 irreducible k-points) to 17 s (6 bands, 1,744 irreducible k-points) on 4 vCPUs (AMD EPYC), summing to 28 s.", "BoltzTraP2, band interpolation and Boltzmann transport (8 atoms, 6 bands, 4,884 irreducible k-points): 76 s on 32 vCPUs (AMD EPYC).", "Together these used 1.8 vCPU-hours."]}}